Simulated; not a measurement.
{"material": "P6₃mc CdS(10-10) on P6₃/mmc InGaO₃(10-10)", "family": "junctions of semiconductors and insulators", "design": {"substrate": "InGaO3", "film": "CdS", "fit": 1}, "method": "One abrupt interface between two stoichiometric slabs in vacuum, at 0 K, with the film strained to the substrate. Indices are on the axes of each space group's standard setting. Each crystal was relaxed beforehand in r²SCAN+rVV10 in VASP. The learned potential PET-MAD ranked its faces and endings, and with D3 chose the arrangement, and but for magnetic metals and some other magnets set the film's thinning and inner displacements and each slab's far face, which DFT holds as they are. r²SCAN+rVV10 in our DFT code (PAW, 480 eV, dipole correction) relaxed up to 6 Å on each side of the interface, and the same atoms of each slab alone, for up to three pairs of endings. The values are those of the pair with the highest work of separation less the cost of its two cuts, which is the potential's less what the bare slabs gain in DFT. Band edges are those of the unstrained bulk crystals in HSE06, plus any spin–orbit shift from r²SCAN in VASP, lined up by the atoms' potentials in each slab's middle, and followed to the interface along any field there.", "check_against_measurements": {"summary": "The valence offsets were compared with published measurements on 103 pairs, whatever face was measured, and the conduction offsets on 40, many of them derived from measured gaps. They were 0.91 and 0.93 eV off (root mean square). Half of the valence offsets were within 0.38 eV, but 19 missed by over 1 eV, and the worst by 3.9 eV. Sorted afterwards, those with a face that is said to be made neutral by a partly filled plane, or with a warning of a field, did no better than predicting no change, and those with a gap of over 6 eV were about 1.2 eV off. The work and the dipole are unchecked. About a fifth of the library was added after this comparison: most of its magnets, ordered alloys and semimetals, every crystal of over 24 atoms, and those with Pr, Nd or a noble gas.", "properties": {"valence offset": {"bar": "missed, with a mean error in a change of 0.92 eV, against a bar of 0.35 and 1.76 for predicting no change", "least_change_taken_as_resolved": "0.95 eV"}, "conduction offset": {"bar": "missed, with a mean error in a change of 0.70 eV, against a bar of 0.35 and 1.42 for predicting no change", "least_change_taken_as_resolved": "0.95 eV"}}}, "warnings": ["Nothing tests how far the two crystals would react in time, or whether this interface could be grown. Other faces, endings or oxygen contents can give very different values."], "substrate": {"formula": "InGaO3", "space_group": "P6_3/mmc", "lattice_lengths_A": [3.322, 3.322, 12.027], "face": "(10-10)", "cells_in_the_ending": 1, "outer_planes_before_relaxing": "GaO₂, In₂O₂ at 1.0 Å, GaO₂ at 1.9 Å, GaO₂ at 2.9 Å", "on_the_relaxed_bare_face": "each element's outermost atom lies at a depth of 0.0 Å for O, 0.3 Å for Ga and 1.0 Å for In", "hse06_gap_eV": 3.3, "r2scan_rvv10_gap_without_spin_orbit_coupling_eV": 2.19, "spin_orbit_coupling_included": true, "bare_ionisation_energy_eV": 7.41, "bare_electron_affinity_eV": 4.11}, "film": {"formula": "CdS", "space_group": "P6_3mc", "lattice_lengths_A": [4.149, 4.149, 6.761], "face": "(10-10)", "cells_in_the_ending": 1, "outer_planes_before_relaxing": "CdS, CdS at 1.2 Å", "on_the_relaxed_bare_face": "each element's outermost atom lies at a depth of 0.0 Å for S and 0.8 Å for Cd", "note": "The lattice lengths are the unstrained crystal's, and the bare levels the strained film's.", "hse06_gap_eV": 2.19, "r2scan_rvv10_gap_without_spin_orbit_coupling_eV": 1.59, "spin_orbit_coupling_included": true, "bare_ionisation_energy_eV": 6.76, "bare_electron_affinity_eV": 4.56}, "fit": "3 cells of CdS(10-10) on 2 of InGaO₃(10-10), with [0001] along [1-210], in 79.9 Å² and 212 atoms; the film is strained by −1.7% and −3.4% in the plane and +3.1% along its normal", "values": {"valence_offset_eV": 1.05, "conduction_offset_eV": -0.06, "work_of_separation_J_per_m2": 0.75, "shortest_distance_across_A": 2.25, "interface_dipole_eV": 0.39, "alignment": "between types I and II, as the two conduction edges are nearly level"}, "standard_errors": {}, "definitions": {"valence_offset_eV": "The film's valence edge less the substrate's.", "conduction_offset_eV": "The film's conduction edge less the substrate's.", "work_of_separation_J_per_m2": "The energy to part the interface into two relaxed slabs, with the film still strained.", "shortest_distance_across_A": "The shortest distance between an atom of the substrate and one of the film.", "interface_dipole_eV": "How far joining raises the film's levels against the substrate's, from where a common vacuum level puts them."}, "search": ["the learned potential PET-MAD, with D3's dispersion, relaxed 32 placings, and has a work of separation of 0.73 J/m² for this one", "InGaO₃ ends, before relaxing and in one cell of its face, in GaO₂, In₂O₂ at 1.0 Å, GaO₂ at 1.9 Å, GaO₂ at 2.9 Å", "CdS ends, before relaxing and in one cell of its face, in CdS, CdS at 1.2 Å"], "other_endings": [], "bonding": "shortest distance across 2.25 Å (Cd–O, the film's atom first); contacts within 1.17 times their covalent radii and 0.7 Å of both atoms' shortest: Cd–O 3.8 per nm² at 2.25–2.31 Å, S–In 2.5 per nm² at 2.60–2.67 Å, S–Ga 1.3 per nm² at 2.61 Å, Cd–Ga 1.3 per nm² at 2.93 Å", "structure": {"cell_A": [[6.643, 0.0, 0.0], [0.0, 12.027, 0.0], [0.0, 0.0, 56.0]], "symbols": "Ga O O In In O O Ga O O Ga O O In In O O Ga O O Ga O O In In O O Ga O O Ga O O In In O O Ga O O Ga O O In In O O Ga O O Ga O O In In O O Ga O O Ga O O In In O O Ga O O Ga O O In In O O Ga O O Ga O O In In O O Ga O O Ga O O In In O O Ga O O Ga O O In In O O Ga O O Ga O O In In O O Ga O O Ga O O In In O O Ga O O Ga O O In In O O Ga O O Cd S Cd S Cd S Cd S Cd S Cd S Cd S Cd S Cd S Cd S Cd S Cd S Cd S Cd S Cd S Cd S Cd S Cd S Cd S Cd S Cd S Cd S Cd S Cd S Cd S Cd S Cd S Cd S Cd S Cd S Cd S Cd S Cd S Cd S Cd S Cd S", "substrate_atoms": 140, "positions_from_the_learned_potential_A": [[1.66, 3.0, 7.96], [1.66, 1.18, 7.61], [1.67, 4.82, 7.6], [0.0, 0.19, 8.65], [0.0, 5.81, 8.65], [6.64, 9.02, 8.74], [0.0, 3.01, 8.84], [1.66, 9.02, 9.5], [1.66, 11.14, 9.48], [1.66, 6.9, 9.47], [0.0, 3.01, 10.73], [0.0, 1.07, 10.65], [0.0, 4.95, 10.65], [1.66, 11.98, 11.52], [1.66, 6.06, 11.52], [1.66, 9.02, 11.47], [1.66, 3.01, 11.59], [6.64, 9.02, 12.45], [0.0, 10.97, 12.48], [0.0, 7.07, 12.48], [1.66, 3.01, 13.45], [1.66, 1.05, 13.45], [1.66, 4.96, 13.45], [0.0, 0.0, 14.41], [0.0, 6.01, 14.41], [0.0, 9.02, 14.41], [0.0, 3.01, 14.41], [1.66, 9.02, 15.37], [1.66, 10.98, 15.37], [1.66, 7.07, 15.37], [0.0, 3.01, 16.33], [0.0, 1.05, 16.33], [0.0, 4.96, 16.33], [1.66, 0.0, 17.29], [1.66, 6.01, 17.29], [1.66, 9.02, 17.29], [1.66, 3.01, 17.29], [3.32, 9.02, 18.24], [3.32, 10.98, 18.24], [3.32, 7.07, 18.24], [1.66, 3.01, 19.2], [1.66, 1.05, 19.2], [1.66, 4.96, 19.2], [0.0, 0.0, 20.16], [0.0, 6.01, 20.16], [0.0, 9.02, 20.16], [0.0, 3.01, 20.16], [1.66, 9.02, 21.12], [1.66, 10.98, 21.12], [1.66, 7.07, 21.12], [0.0, 3.01, 22.1], [6.64, 1.05, 22.09], [6.64, 4.95, 22.08], [1.68, 0.04, 23.04], [1.67, 5.97, 23.03], [1.68, 9.04, 23.0], [1.64, 3.0, 23.12], [3.32, 8.98, 23.87], [3.32, 11.01, 23.97], [3.32, 6.99, 24.03], [1.62, 3.01, 25.08], [1.67, 1.0, 25.06], [1.52, 5.03, 25.04], [0.03, 11.89, 25.86], [0.05, 6.35, 25.82], [0.01, 8.93, 25.78], [6.59, 2.88, 26.07], [1.75, 9.01, 26.73], [1.6, 10.9, 26.93], [1.67, 7.15, 26.97], [4.98, 3.0, 7.96], [4.99, 1.18, 7.61], [4.99, 4.82, 7.6], [3.32, 0.19, 8.65], [3.32, 5.81, 8.65], [3.32, 9.02, 8.74], [3.32, 3.01, 8.84], [4.98, 9.02, 9.5], [4.99, 11.14, 9.48], [4.98, 6.9, 9.47], [3.32, 3.01, 10.73], [3.32, 1.07, 10.65], [3.32, 4.95, 10.65], [4.98, 11.98, 11.52], [4.98, 6.06, 11.52], [4.98, 9.02, 11.47], [4.98, 3.01, 11.59], [3.32, 9.02, 12.45], [3.32, 10.97, 12.48], [3.32, 7.07, 12.48], [4.98, 3.01, 13.45], [4.98, 1.05, 13.45], [4.98, 4.96, 13.45], [3.32, 0.0, 14.41], [3.32, 6.01, 14.41], [3.32, 9.02, 14.41], [3.32, 3.01, 14.41], [4.98, 9.02, 15.37], [4.98, 10.98, 15.37], [4.98, 7.07, 15.37], [3.32, 3.01, 16.33], [3.32, 1.05, 16.33], [3.32, 4.96, 16.33], [4.98, 0.0, 17.29], [4.98, 6.01, 17.29], [4.98, 9.02, 17.29], [4.98, 3.01, 17.29], [6.64, 9.02, 18.24], [6.64, 10.98, 18.24], [6.64, 7.07, 18.24], [4.98, 3.01, 19.2], [4.98, 1.05, 19.2], [4.98, 4.96, 19.2], [3.32, 0.0, 20.16], [3.32, 6.01, 20.16], [3.32, 9.02, 20.16], [3.32, 3.01, 20.16], [4.98, 9.02, 21.12], [4.98, 10.98, 21.12], [4.98, 7.07, 21.12], [3.31, 3.01, 22.11], [3.32, 1.07, 22.08], [3.32, 4.94, 22.08], [4.97, 0.03, 23.04], [4.98, 5.98, 23.04], [4.97, 9.03, 23.01], [4.99, 2.99, 23.09], [0.01, 9.04, 23.88], [0.01, 10.98, 23.93], [0.01, 7.11, 23.84], [4.99, 3.03, 25.01], [4.97, 0.98, 25.06], [5.14, 5.05, 25.02], [3.32, 11.93, 26.0], [3.32, 5.74, 25.99], [3.33, 9.09, 25.71], [3.32, 3.3, 25.75], [4.92, 8.96, 26.65], [5.11, 10.86, 26.9], [5.03, 7.1, 26.91], [2.06, 1.53, 47.56], [6.46, 1.54, 48.4], [5.84, 11.56, 47.03], [3.29, 11.56, 46.81], [2.48, 3.54, 44.4], [6.61, 3.54, 44.56], [5.88, 1.53, 43.21], [3.35, 1.54, 43.17], [2.55, 1.53, 40.77], [0.02, 1.54, 40.81], [5.88, 11.55, 39.5], [3.35, 11.56, 39.47], [2.55, 3.53, 37.07], [0.02, 3.54, 37.11], [5.88, 1.53, 35.8], [3.35, 1.54, 35.77], [2.55, 1.53, 33.37], [0.02, 1.54, 33.4], [5.84, 11.58, 32.15], [3.33, 11.53, 32.03], [2.46, 3.08, 29.68], [0.1, 4.01, 29.72], [5.83, 2.34, 28.09], [3.53, 1.3, 28.28], [2.06, 5.54, 47.56], [6.46, 5.54, 48.4], [5.84, 3.54, 47.03], [3.29, 3.54, 46.81], [2.48, 7.55, 44.4], [6.61, 7.55, 44.56], [5.88, 5.54, 43.21], [3.35, 5.54, 43.17], [2.55, 5.54, 40.77], [0.02, 5.55, 40.81], [5.88, 3.54, 39.5], [3.35, 3.54, 39.47], [2.55, 7.54, 37.07], [0.02, 7.55, 37.11], [5.88, 5.54, 35.8], [3.35, 5.54, 35.77], [2.55, 5.54, 33.37], [0.02, 5.55, 33.4], [5.87, 3.52, 32.05], [3.33, 3.49, 32.04], [2.31, 7.04, 29.56], [0.07, 8.14, 29.92], [5.55, 6.21, 28.96], [3.4, 5.09, 28.51], [2.06, 9.55, 47.56], [6.46, 9.55, 48.4], [5.84, 7.55, 47.03], [3.29, 7.55, 46.81], [2.48, 11.56, 44.4], [6.61, 11.56, 44.56], [5.88, 9.55, 43.21], [3.35, 9.55, 43.17], [2.55, 9.55, 40.77], [0.02, 9.56, 40.81], [5.88, 7.55, 39.5], [3.35, 7.55, 39.47], [2.55, 11.55, 37.07], [0.02, 11.56, 37.11], [5.88, 9.55, 35.8], [3.35, 9.55, 35.77], [2.55, 9.55, 33.37], [0.02, 9.56, 33.4], [5.74, 7.55, 32.22], [3.25, 7.5, 32.02], [2.47, 11.39, 29.56], [0.17, 0.34, 29.87], [5.67, 10.39, 29.09], [3.44, 9.19, 28.77]], "relaxed_positions_A": [[1.66, 3.0, 7.96], [1.66, 1.18, 7.61], [1.67, 4.82, 7.6], [0.0, 0.19, 8.65], [0.0, 5.81, 8.65], [6.64, 9.02, 8.74], [0.0, 3.01, 8.84], [1.66, 9.02, 9.5], [1.66, 11.14, 9.48], [1.66, 6.9, 9.47], [0.0, 3.01, 10.73], [0.0, 1.07, 10.65], [0.0, 4.95, 10.65], [1.66, 11.98, 11.52], [1.66, 6.06, 11.52], [1.66, 9.02, 11.47], [1.66, 3.01, 11.59], [6.64, 9.02, 12.45], [0.0, 10.97, 12.48], [0.0, 7.07, 12.48], [1.66, 3.01, 13.45], [1.66, 1.05, 13.45], [1.66, 4.96, 13.45], [0.0, 0.0, 14.41], [0.0, 6.01, 14.41], [0.0, 9.02, 14.41], [0.0, 3.01, 14.41], [1.66, 9.02, 15.37], [1.66, 10.98, 15.37], [1.66, 7.07, 15.37], [0.0, 3.01, 16.33], [0.0, 1.05, 16.33], [0.0, 4.96, 16.33], [1.66, 0.0, 17.29], [1.66, 6.01, 17.29], [1.66, 9.02, 17.29], [1.66, 3.01, 17.29], [3.32, 9.02, 18.24], [3.32, 10.98, 18.24], [3.32, 7.07, 18.24], [1.66, 3.01, 19.2], [1.66, 1.05, 19.2], [1.66, 4.96, 19.2], [0.0, 0.0, 20.16], [0.0, 6.01, 20.16], [0.0, 9.02, 20.16], [0.0, 3.01, 20.16], [1.66, 9.02, 21.12], [1.66, 10.98, 21.12], [1.66, 7.07, 21.12], [0.0, 3.01, 22.1], [6.64, 1.05, 22.09], [6.64, 4.95, 22.07], [1.68, 0.05, 23.04], [1.67, 5.96, 23.04], [1.68, 9.04, 23.0], [1.64, 3.0, 23.12], [3.32, 8.98, 23.87], [3.32, 11.01, 23.97], [3.32, 7.0, 24.02], [1.62, 3.0, 25.09], [1.68, 1.01, 25.06], [1.51, 5.02, 25.03], [0.03, 11.9, 25.86], [0.05, 6.35, 25.81], [0.01, 8.92, 25.77], [6.59, 2.86, 26.07], [1.75, 9.01, 26.72], [1.6, 10.89, 26.91], [1.68, 7.15, 26.93], [4.98, 3.0, 7.96], [4.99, 1.18, 7.61], [4.99, 4.82, 7.6], [3.32, 0.19, 8.65], [3.32, 5.81, 8.65], [3.32, 9.02, 8.74], [3.32, 3.01, 8.84], [4.98, 9.02, 9.5], [4.99, 11.14, 9.48], [4.98, 6.9, 9.47], [3.32, 3.01, 10.73], [3.32, 1.07, 10.65], [3.32, 4.95, 10.65], [4.98, 11.98, 11.52], [4.98, 6.06, 11.52], [4.98, 9.02, 11.47], [4.98, 3.01, 11.59], [3.32, 9.02, 12.45], [3.32, 10.97, 12.48], [3.32, 7.07, 12.48], [4.98, 3.01, 13.45], [4.98, 1.05, 13.45], [4.98, 4.96, 13.45], [3.32, 0.0, 14.41], [3.32, 6.01, 14.41], [3.32, 9.02, 14.41], [3.32, 3.01, 14.41], [4.98, 9.02, 15.37], [4.98, 10.98, 15.37], [4.98, 7.07, 15.37], [3.32, 3.01, 16.33], [3.32, 1.05, 16.33], [3.32, 4.96, 16.33], [4.98, 0.0, 17.29], [4.98, 6.01, 17.29], [4.98, 9.02, 17.29], [4.98, 3.01, 17.29], [6.64, 9.02, 18.24], [6.64, 10.98, 18.24], [6.64, 7.07, 18.24], [4.98, 3.01, 19.2], [4.98, 1.05, 19.2], [4.98, 4.96, 19.2], [3.32, 0.0, 20.16], [3.32, 6.01, 20.16], [3.32, 9.02, 20.16], [3.32, 3.01, 20.16], [4.98, 9.02, 21.12], [4.98, 10.98, 21.12], [4.98, 7.07, 21.12], [3.31, 3.01, 22.12], [3.32, 1.07, 22.07], [3.32, 4.94, 22.08], [4.97, 0.04, 23.05], [4.98, 5.98, 23.05], [4.97, 9.03, 23.0], [4.99, 2.99, 23.09], [0.01, 9.04, 23.88], [0.01, 10.97, 23.93], [0.01, 7.11, 23.83], [5.0, 3.03, 25.02], [4.97, 0.98, 25.06], [5.14, 5.05, 25.02], [3.32, 11.92, 26.0], [3.32, 5.75, 26.0], [3.34, 9.09, 25.71], [3.33, 3.3, 25.75], [4.92, 8.96, 26.65], [5.12, 10.85, 26.9], [5.02, 7.1, 26.9], [2.06, 1.54, 47.58], [6.46, 1.54, 48.41], [5.85, 11.56, 47.05], [3.29, 11.56, 46.82], [2.49, 3.54, 44.42], [6.61, 3.54, 44.57], [5.88, 1.54, 43.23], [3.35, 1.54, 43.19], [2.56, 1.53, 40.79], [0.03, 1.54, 40.83], [5.88, 11.56, 39.52], [3.35, 11.56, 39.49], [2.56, 3.54, 37.09], [0.03, 3.55, 37.12], [5.88, 1.54, 35.82], [3.35, 1.54, 35.78], [2.56, 1.53, 33.38], [0.03, 1.54, 33.42], [5.84, 11.59, 32.17], [3.33, 11.53, 32.04], [2.45, 3.08, 29.7], [0.09, 4.02, 29.72], [5.81, 2.33, 28.12], [3.51, 1.29, 28.26], [2.06, 5.55, 47.58], [6.46, 5.55, 48.41], [5.85, 3.54, 47.05], [3.29, 3.54, 46.82], [2.49, 7.55, 44.42], [6.61, 7.55, 44.57], [5.88, 5.54, 43.23], [3.35, 5.55, 43.19], [2.56, 5.54, 40.79], [0.03, 5.55, 40.83], [5.88, 3.54, 39.52], [3.35, 3.54, 39.49], [2.56, 7.54, 37.09], [0.03, 7.56, 37.12], [5.88, 5.54, 35.82], [3.35, 5.55, 35.78], [2.56, 5.54, 33.38], [0.03, 5.55, 33.42], [5.87, 3.53, 32.08], [3.34, 3.5, 32.05], [2.32, 7.05, 29.6], [0.07, 8.15, 29.9], [5.54, 6.21, 28.96], [3.39, 5.09, 28.52], [2.06, 9.56, 47.58], [6.46, 9.56, 48.41], [5.85, 7.55, 47.05], [3.29, 7.55, 46.82], [2.49, 11.56, 44.42], [6.61, 11.56, 44.57], [5.88, 9.55, 43.23], [3.35, 9.56, 43.19], [2.56, 9.55, 40.79], [0.03, 9.56, 40.83], [5.88, 7.55, 39.52], [3.35, 7.55, 39.49], [2.56, 11.55, 37.09], [0.03, 11.57, 37.12], [5.88, 9.55, 35.82], [3.35, 9.56, 35.78], [2.56, 9.55, 33.38], [0.03, 9.56, 33.42], [5.76, 7.56, 32.22], [3.27, 7.5, 32.04], [2.46, 11.4, 29.58], [0.16, 0.35, 29.86], [5.64, 10.41, 29.1], [3.42, 9.19, 28.78]], "largest_force_eV_per_A": 0.067}, "run_times": ["structure search with the learned potential PET-MAD and D3 (212 atoms): 483 s on 16 vCPUs (AMD EPYC).", "r²SCAN+rVV10 potentials and edges of a bulk crystal in our DFT code, 2 runs (4 to 10 atoms): 5 to 6 s each on 16 vCPUs (AMD EPYC, Intel Xeon).", "HSE06 band edges of a bulk crystal in our DFT code, 2 runs (4 to 10 atoms): 8 to 23 s each on 16 vCPUs (AMD EPYC, Intel Xeon).", "r²SCAN+rVV10 relaxation of a slab in our DFT code, 3 runs (72 to 212 atoms): 80 to 627 s each on 16 vCPUs (AMD EPYC, Intel Xeon).", "r²SCAN+rVV10 single point of a slab in our DFT code, 3 runs (72 to 212 atoms): 63 to 455 s each on 16 vCPUs (AMD EPYC, Intel Xeon)."]}